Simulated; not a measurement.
{"property": "local vibrational modes of a defect", "host": "β-Ga₂O₃", "formula": "Ga2O3", "defect": "C on a site of O paired with an interstitial H", "symbol": "C_O–H_i", "charge": "+1", "space_group_of_the_host": "C2/m", "series": ["Local modes of an interstitial H paired with another defect, in β-Ga₂O₃", "Local modes of C_O–H_i in β-Ga₂O₃, by charge", "Local modes of C_O–H_i(+1) across hosts"], "method": "Every value is calculated by DFT, and not measured, in the plane-wave PAW program VASP 6.6.1, and is in the meta-GGA r²SCAN unless it's under another method's name. The cell has 170 sites, on the lattice of r²SCAN in our DFT code, with one mean-value k-point, a cutoff of 500 eV and the PAW files C_GW_new, Ga_d_GW, H_GW and O_GW_new. Its charge has a uniform background, and its forces no correction for that. Each run began with a rough one in PBEsol, from neutral atoms, whose mismatch in charge can set off a BRMIX warning there. The form and spin that it starts from were the lowest at this charge in HSE06, in a search of many sites, shapes and spins in our DFT code, on an earlier build, in which this charge is stable for some Fermi levels. That leaves out states whose carrier spreads into the host's bands. Such a search misses a lower form in about 4% of cases. r²SCAN relaxed that start, and moved each light atom (H#1 and C#2) by ±0.02 Å along three axes. The other force constants began as the perfect supercell's in r²SCAN, with guessed springs for new bonds. Those that a local mode needs were then calculated, by further moves along it, until at least 95% of it lay along calculated moves. That analysis is by our own code. To compare methods, r²SCAN, the screened hybrid HSE06 and the GGAs PBEsol and RPBE were each set to relax the defect in a cell of 80 sites with one k-point, and to move it there along the highest of those modes, up to three (only the highest of a degenerate set), allowing for a small change in their shape. All keep that one lattice. Each method's own would change its values. A stretch's anharmonic levels solve Schrödinger's equation on r²SCAN's curve along that mode alone. That leaves out its coupling to bends, rotation and the neighbours' own motion, which matters most for H between two atoms or in a strong hydrogen bond. There is no dispersion term, spin–orbit coupling, temperature or zero-point expansion of the lattice.", "lab_check": "For modes of H, r²SCAN passed a check against 43 measured lines, mostly stretches, in Si, Ge, III–V and II–VI compounds and oxides. Taking the anharmonic fundamental where one is given, it was 3.3% off on average and 12% at worst, and its changes between defects in one host were 15% off, with the right sign in all 61 that were over 3%. Ten of those stretches have only a harmonic value, which was 5% too high on average. With the same anharmonic shifts, HSE06 was about 4% off (mostly too high), PBEsol 6% (mostly too low) and RPBE 3%. For modes of heavier atoms, r²SCAN passed a check against 45 measured lines in semiconductors, with none in an oxide. It found no mode for one. Its harmonic values of the rest were 2.0% off on average and 9% at worst, and its changes between defects in one host were 8% off, with the right sign in 269 of the 270 that were over 3%. HSE06 was about 2% off, and PBEsol and RPBE 3 to 4% too low. Over both H and heavier atoms, 45 isotope shifts were 4.6% off. Most of the measured lines were read in abstracts, reviews and tables, and no mode in a gap of the host's bands was among them.", "known_error": "Most defects' modes in such crystals differ by under 3% between this cell and a smaller one. But among those for which the smaller was given up, as here, they differed by up to 15%, and no cell larger than this one was tried. Harder PAW files at 950 eV changed 115 defects' modes by 0.5% on average and 7% at most. Moving every atom changed three defects' by at most 0.2%. A mode near a band's edge can count as local in one cell and not in another, and one can be missed if it's weakly localised, above all in a gap, or if it lies mostly on a displaced neighbour. Under 1,000 cm⁻¹ HSE06's values, which come from its forces, are now and then rough. ", "definitions": "A local mode here lies outside the perfect crystal's phonon bands (over 1% above their top, or in a gap and 2.5% clear of them), and has at least 30% of its kinetic energy on the light atoms and their neighbours. The defect's other atoms may have modes of their own, which are given apart, and only where they were calculated and lie over 2% above the bands. The point group is that of the atoms within about 3 Å of the defect, to 0.05 Å. Modes that it makes degenerate are given as one, at their mean, since the cell's shape and its k-points can split them, and can lower the point group too. Wavenumbers are harmonic unless they're called anharmonic, and are for each element's commonest isotope. Whether a mode shows in infrared absorption or Raman scattering isn't calculated. A light atom's force constants and own wavenumbers are with every other atom held, along its three principal axes, and aren't lines of a spectrum. Its quartiles are those of the wavenumbers among which its kinetic energy along that axis is shared once all atoms move. Inside the host's bands these are rough, since they rest mostly on the perfect crystal's force constants, and are no sharp lines. A small v is a vacancy.", "notes": ["A smaller cell, of 80 sites, was tried first and given up. A light atom's bond came out 0.5% off the search's."], "structure_in_r²SCAN": {"shape": "One H lies between the sites, with 1 O at 1.04 Å. One C lies 0.58 Å from a 3-fold site of O, with 1 O at 1.61 Å and 3 Ga at 1.93 to 1.98 Å. Those two atoms are 3.16 Å apart.", "point_group": "C1", "atoms_Å": {"H#1": "0.000 0.000 0.000", "C#2": "-0.227 3.097 0.589", "O#3": "-0.179 -0.009 1.026", "O#4": "0.129 3.090 -0.982", "Ga#5": "0.775 1.678 1.429", "Ga#6": "0.680 4.625 1.384", "Ga#7": "-2.187 3.107 0.848", "O#8": "0.273 0.046 -1.425"}, "largest_force_left_eV/Å": 0.006}, "electrons_in_r²SCAN": {"net_spin_μB": 0, "least_gap_within_one_spin_at_the_k_point_eV": 2.85, "energies_of_other_net_spins_above_it_unrelaxed_with_80_sites_and_one_k_point_eV": {"2 μB": 3.37}}, "top_of_the_host's_phonon_bands_in_r²SCAN": "809 cm⁻¹, from the force constants of a perfect cell of 170 sites. Those lack the long-range field of the longest longitudinal optical waves, which may lie higher, or in a gap. Without that field a gap among the optical bands can also close, and a mode in it then isn't listed.", "local_modes": [{"r²SCAN_wavenumber_cm⁻¹": 2340, "degeneracy": 1, "lies": "189% above the host's phonon bands", "motion": "It mainly stretches O#3–H#1.", "shares_of_its_kinetic_energy": {"H#1": 0.92, "O#3": 0.07}, "moves_for_a_longest_of_1": {"H#1": "0.13 0.00 -0.99", "O#3": "-0.01 0.00 0.07"}, "changes_of_bonds_with_those_moves": {"H#1–O#3": 1.07}, "isotopes_in_r²SCAN": [{"change": "D in place of H at H#1", "wavenumber_cm⁻¹": 1719, "shift_cm⁻¹": -620.4, "ratio_of_H's_to_D's": 1.361}, {"change": "¹⁸O in place of ¹⁶O at O#3", "wavenumber_cm⁻¹": 2331, "shift_cm⁻¹": -9.3}], "anharmonic_in_r²SCAN": {"fundamental_cm⁻¹": "not given, as the stretch pulls on the neighbours too hard for one coordinate to describe it, which makes its harmonic value rough too", "change_in_O#3–H#1_in_Å_and_energy_in_eV": ["-0.313 2.946", "-0.156 0.411", "0.000 0.000", "0.156 0.127", "0.313 0.286", "0.469 0.472", "0.625 1.152"]}, "by_method_with_80_sites_and_one_k_point_cm⁻¹": {"r²SCAN": 2319, "HSE06": 2429, "PBEsol": 1903, "RPBE": 2259}, "methods'_range_as_%_of_their_mean": 23.6}, {"r²SCAN_wavenumber_cm⁻¹": 1363, "degeneracy": 1, "lies": "68% above the host's phonon bands", "motion": "H#1 moves across its bond to O#3: a bend, or wag.", "shares_of_its_kinetic_energy": {"H#1": 0.96, "O#3": 0.03}, "moves_for_a_longest_of_1": {"H#1": "0.42 -0.91 0.06"}, "isotopes_in_r²SCAN": [{"change": "D in place of H at H#1", "wavenumber_cm⁻¹": 986, "shift_cm⁻¹": -376.5, "ratio_of_H's_to_D's": 1.382}, {"change": "¹⁸O in place of ¹⁶O at O#3", "wavenumber_cm⁻¹": 1361, "shift_cm⁻¹": -1.9}], "by_method_with_80_sites_and_one_k_point_cm⁻¹": {"r²SCAN": 1362, "HSE06": 1387, "PBEsol": 1367, "RPBE": 1340}, "methods'_range_as_%_of_their_mean": 3.4}, {"r²SCAN_wavenumber_cm⁻¹": 1319, "degeneracy": 1, "lies": "63% above the host's phonon bands", "motion": "H#1 moves across its bond to O#3: a bend, or wag.", "shares_of_its_kinetic_energy": {"H#1": 0.96, "O#3": 0.02}, "moves_for_a_longest_of_1": {"H#1": "0.90 0.42 0.13"}, "isotopes_in_r²SCAN": [{"change": "D in place of H at H#1", "wavenumber_cm⁻¹": 953, "shift_cm⁻¹": -366.4, "ratio_of_H's_to_D's": 1.385}, {"change": "¹⁸O in place of ¹⁶O at O#3", "wavenumber_cm⁻¹": 1317, "shift_cm⁻¹": -1.7}], "by_method_with_80_sites_and_one_k_point_cm⁻¹": {"r²SCAN": 1331, "HSE06": 1336, "PBEsol": 1329, "RPBE": 1308}, "methods'_range_as_%_of_their_mean": 2.1}, {"r²SCAN_wavenumber_cm⁻¹": 835, "degeneracy": 1, "lies": "3% above the host's phonon bands, but so near them that the longest longitudinal optical waves, which the cell lacks, may reach it", "shares_of_its_kinetic_energy": {"C#2": 0.86, "Ga#5": 0.03, "Ga#7": 0.02, "O#4": 0.02}, "moves_for_a_longest_of_1": {"C#2": "0.95 -0.20 0.25", "O#4": "-0.12 0.02 -0.04", "Ga#5": "-0.04 0.05 -0.04", "Ga#7": "-0.07 0.00 0.00"}, "changes_of_bonds_with_those_moves": {"C#2–Ga#5": -0.82, "C#2–Ga#6": -0.42, "C#2–Ga#7": 0.97}, "isotopes_in_r²SCAN": [{"change": "¹³C in place of ¹²C at C#2", "no_value": "It then mixes with other modes, or no longer counts as local."}]}], "light_atoms_in_r²SCAN": [{"atom": "H#1", "neighbours_Å": {"O#3": 1.042}, "nearest_N_O_or_F_that_it_faces": "O#8, at 1.45 Å from it and 2.49 Å from O#3, with an angle of 178° at the H", "principal_axes": [{"axis": "-0.13 0.00 0.99", "force_constant_eV/Å²": 18.8, "own_wavenumber_cm⁻¹": 2252, "quartiles_cm⁻¹": [2340, 2340, 2340]}, {"axis": "-0.40 0.91 -0.06", "force_constant_eV/Å²": 6.67, "own_wavenumber_cm⁻¹": 1341, "quartiles_cm⁻¹": [1360, 1360, 1360]}, {"axis": "0.91 0.41 0.11", "force_constant_eV/Å²": 6.25, "own_wavenumber_cm⁻¹": 1298, "quartiles_cm⁻¹": [1320, 1320, 1320]}], "harmonic_zero_point_energy_saved_by_D_meV": 87}, {"atom": "C#2", "neighbours_Å": {"O#4": 1.611, "Ga#5": 1.93, "Ga#6": 1.947, "Ga#7": 1.977}, "principal_axes": [{"axis": "0.95 -0.18 0.25", "force_constant_eV/Å²": 28.1, "own_wavenumber_cm⁻¹": 798, "quartiles_cm⁻¹": [840, 840, 840]}, {"axis": "0.17 0.98 0.03", "force_constant_eV/Å²": 23.8, "own_wavenumber_cm⁻¹": 734, "quartiles_cm⁻¹": [750, 780, 780]}, {"axis": "-0.25 0.01 0.97", "force_constant_eV/Å²": 14.7, "own_wavenumber_cm⁻¹": 577, "quartiles_cm⁻¹": [570, 620, 640]}]}], "bonds_by_method_with_80_sites_and_one_k_point_Å": {"H#1–O#3": {"r²SCAN": 1.043, "HSE06": 1.034, "PBEsol": 1.087, "RPBE": 1.051}, "H#1···O#8": {"r²SCAN": 1.449, "HSE06": 1.448, "PBEsol": 1.379, "RPBE": 1.454}, "C#2–O#4": {"r²SCAN": 1.615, "HSE06": 1.571, "PBEsol": 1.567, "RPBE": 1.596}}, "host_crystal": {"primitive_cell_Å": ["0.0000 3.0398 0.0000", "-1.3888 0.0000 5.6410", "6.1283 -1.5199 0.0022"], "supercell_matrices": {"170 sites": [[-2, -2, -1], [-4, 1, 0], [1, -1, -2]], "80 sites": [[-1, 1, -1], [2, 0, -1], [-3, -1, -1]]}}, "run_times": ["r²SCAN relaxation, force constants and local modes, in VASP, in the small cell (81 atoms): 10,347 s on 16 vCPUs (AMD EPYC).", "r²SCAN relaxation, force constants and local modes, in VASP, in the main cell (171 atoms): 24,403 s on 32 vCPUs (Intel Xeon).", "r²SCAN relaxation and displacements, in VASP, in the small cell (81 atoms): 1,174 s on 16 vCPUs (Intel Xeon).", "HSE06 relaxation and displacements, in VASP, in the small cell (81 atoms): 5,014 s on 32 vCPUs (AMD EPYC).", "PBEsol relaxation and displacements, in VASP, in the small cell (81 atoms): 829 s on 16 vCPUs (AMD EPYC).", "RPBE relaxation and displacements, in VASP, in the small cell (81 atoms): 855 s on 16 vCPUs (AMD EPYC).", "r²SCAN single point at another spin, in VASP, in the small cell (81 atoms): 376 s on 16 vCPUs (AMD EPYC)."]}